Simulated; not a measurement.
{"property": "local vibrational modes of a defect", "host": "wurtzite ZnO", "formula": "ZnO", "defect": "Cu on a site of Zn paired with Si on a site of Zn", "symbol": "Cu_Zn–Si_Zn", "charge": "+1", "space_group_of_the_host": "P6_3mc", "series": ["Local modes of Si on a site of Zn paired with another defect, in wurtzite ZnO", "Local modes of Cu_Zn–Si_Zn in wurtzite ZnO, by charge", "Local modes of Cu_Zn–Si_Zn(+1) across hosts"], "method": "Every value is calculated by DFT, and not measured, in the plane-wave PAW program VASP 6.6.1, and is in the meta-GGA r²SCAN unless it's under another method's name. The cell has 72 sites, on the lattice of r²SCAN in our DFT code, with one mean-value k-point, a cutoff of 500 eV and the PAW files Cu_GW, O_GW_new, Si and Zn_GW. Its charge has a uniform background, and its forces no correction for that. Each run began with a rough one in PBEsol, from neutral atoms, whose mismatch in charge can set off a BRMIX warning there. The form and spin that it starts from were the lowest at this charge in HSE06, in a search of many sites, shapes and spins in our DFT code, on an earlier build, in which this charge is stable for some Fermi levels. That leaves out states whose carrier spreads into the host's bands. Such a search misses a lower form in about 4% of cases. r²SCAN relaxed that start, and moved the light atom (Si#1) by ±0.02 Å along three axes. The other force constants began as the perfect supercell's in r²SCAN, with guessed springs for new bonds. Those that a local mode needs were then calculated, by further moves along it, until at least 95% of it lay along calculated moves. That analysis is by our own code. To compare methods, the screened hybrid HSE06 and the GGAs PBEsol and RPBE were each set to relax the defect in that cell, and to move it there along the highest of those modes, up to three (only the highest of a degenerate set), allowing for a small change in their shape. All keep that one lattice. Each method's own would change its values. There is no dispersion term, spin–orbit coupling, temperature or zero-point expansion of the lattice.", "lab_check": "For modes of heavier atoms, r²SCAN passed a check against 45 measured lines in semiconductors, with none in an oxide. It found no mode for one. Its harmonic values of the rest were 2.0% off on average and 9% at worst, and its changes between defects in one host were 8% off, with the right sign in 269 of the 270 that were over 3%. HSE06 was about 2% off, and PBEsol and RPBE 3 to 4% too low. Over both H and heavier atoms, 45 isotope shifts were 4.6% off. Most of the measured lines were read in abstracts, reviews and tables, and no mode in a gap of the host's bands was among them.", "known_error": "In 95 defects in oxides, nitrides and other crystals with wide gaps, a cell of about twice this size changed local modes by 0.5% on average and 2.6% at most, but for one that relaxed otherwise. A 2×2×2 k-mesh changed those of about 120 defects by 0.2% on average and 3% at most. Harder PAW files at 950 eV changed 115 defects' modes by 0.5% on average and 7% at most. Moving every atom changed three defects' by at most 0.2%. A mode near a band's edge can count as local in one cell and not in another, and one can be missed if it's weakly localised, above all in a gap, or if it lies mostly on a displaced neighbour. Under 1,000 cm⁻¹ HSE06's values, which come from its forces, are now and then rough. ", "definitions": "A local mode here lies outside the perfect crystal's phonon bands (over 1% above their top, or in a gap and 2.5% clear of them), and has at least 30% of its kinetic energy on the light atoms and their neighbours. The defect's other atoms may have modes of their own, which are given apart, and only where they were calculated and lie over 2% above the bands. The point group is that of the atoms within about 3 Å of the defect, to 0.05 Å. Modes that it makes degenerate are given as one, at their mean, since the cell's shape and its k-points can split them, and can lower the point group too. Wavenumbers are harmonic unless they're called anharmonic, and are for each element's commonest isotope. Whether a mode shows in infrared absorption or Raman scattering isn't calculated. A light atom's force constants and own wavenumbers are with every other atom held, along its three principal axes, and aren't lines of a spectrum. Its quartiles are those of the wavenumbers among which its kinetic energy along that axis is shared once all atoms move. Inside the host's bands these are rough, since they rest mostly on the perfect crystal's force constants, and are no sharp lines. A small v is a vacancy.", "structure_in_r²SCAN": {"shape": "One Cu lies 0.60 Å from a 4-fold site of Zn, with 3 O at 1.88 to 2.21 Å and 1 Zn at 2.63 Å. One Si lies on a 4-fold site of Zn, with 4 O at 1.63 to 1.67 Å. Those two atoms are 3.78 Å apart.", "point_group": "C1", "atoms_Å": {"Si#1": "0.000 0.000 0.000", "O#2": "-0.099 1.521 -0.574", "O#3": "1.378 -0.768 -0.532", "O#4": "0.014 -0.005 1.670", "O#5": "-1.350 -0.838 -0.515", "Cu#6": "1.777 3.323 0.328", "Zn#7": "-1.556 2.809 0.012", "O#8": "3.228 1.952 -0.621"}, "largest_force_left_eV/Å": 0.007}, "electrons_in_r²SCAN": {"net_spin_μB": 0, "least_gap_within_one_spin_at_the_k_point_eV": 0.98, "energies_of_other_net_spins_above_it_unrelaxed_eV": {"2 μB": 1.36}}, "top_of_the_host's_phonon_bands_in_r²SCAN": "584 cm⁻¹, from the force constants of a perfect cell of 140 sites. Those lack the long-range field of the longest longitudinal optical waves, which may lie higher, or in a gap. Without that field a gap among the optical bands can also close, and a mode in it then isn't listed.", "local_modes": [{"r²SCAN_wavenumber_cm⁻¹": 904, "degeneracy": 1, "lies": "55% above the host's phonon bands", "motion": "It mainly stretches O#2–Si#1.", "shares_of_its_kinetic_energy": {"O#2": 0.55, "Si#1": 0.42}, "moves_for_a_longest_of_1": {"Si#1": "0.10 -0.61 0.24", "O#2": "-0.10 0.92 -0.37", "O#3": "-0.12 0.09 0.04", "O#4": "-0.01 0.03 -0.11"}, "changes_of_bonds_with_those_moves": {"Si#1–O#2": 1.65, "Si#1–O#3": -0.44, "Si#1–O#4": -0.35, "Si#1–O#5": -0.19}, "direction_of_Si#1's_move": "69° from the c axis", "isotopes_in_r²SCAN": [{"change": "³⁰Si in place of ²⁸Si at Si#1", "wavenumber_cm⁻¹": 892, "shift_cm⁻¹": -12.4}, {"change": "¹⁸O in place of ¹⁶O at O#2", "wavenumber_cm⁻¹": 877, "shift_cm⁻¹": -26.7}], "by_method_cm⁻¹": {"r²SCAN": 904, "HSE06": 923, "PBEsol": 878, "RPBE": 890}, "methods'_range_as_%_of_their_mean": 5.0}, {"r²SCAN_wavenumber_cm⁻¹": 820, "degeneracy": 1, "lies": "41% above the host's phonon bands", "shares_of_its_kinetic_energy": {"Si#1": 0.44, "O#3": 0.35, "O#5": 0.15, "O#4": 0.03}, "moves_for_a_longest_of_1": {"Si#1": "-0.80 0.01 0.27", "O#2": "0.02 0.12 -0.08", "O#3": "0.83 -0.46 -0.33", "O#4": "0.05 0.00 -0.26", "O#5": "0.53 0.33 0.17", "O#8": "-0.03 -0.06 0.00"}, "changes_of_bonds_with_those_moves": {"Si#1–O#2": 0.17, "Si#1–O#3": 1.76, "Si#1–O#4": -0.53, "Si#1–O#5": -1.2}, "direction_of_Si#1's_move": "71° from the c axis", "isotopes_in_r²SCAN": [{"change": "³⁰Si in place of ²⁸Si at Si#1", "wavenumber_cm⁻¹": 808, "shift_cm⁻¹": -12.0}, {"change": "¹⁸O in place of ¹⁶O at O#3", "wavenumber_cm⁻¹": 805, "shift_cm⁻¹": -14.9}], "by_method_cm⁻¹": {"r²SCAN": 820, "HSE06": 835, "PBEsol": 793, "RPBE": 816}, "methods'_range_as_%_of_their_mean": 5.1}, {"r²SCAN_wavenumber_cm⁻¹": 809, "degeneracy": 1, "lies": "39% above the host's phonon bands", "shares_of_its_kinetic_energy": {"Si#1": 0.44, "O#4": 0.3, "O#5": 0.21, "O#3": 0.02}, "moves_for_a_longest_of_1": {"Si#1": "-0.26 -0.35 -0.80", "O#2": "-0.01 0.05 0.02", "O#3": "-0.19 0.14 0.12", "O#4": "0.02 0.02 1.00", "O#5": "0.65 0.46 0.28"}, "changes_of_bonds_with_those_moves": {"Si#1–O#3": -0.47, "Si#1–O#4": 1.8, "Si#1–O#5": -1.48}, "direction_of_Si#1's_move": "29° from the c axis", "isotopes_in_r²SCAN": [{"change": "³⁰Si in place of ²⁸Si at Si#1", "wavenumber_cm⁻¹": 797, "shift_cm⁻¹": -11.7}], "by_method_cm⁻¹": {"r²SCAN": 809, "HSE06": 823, "PBEsol": 783, "RPBE": 803}, "methods'_range_as_%_of_their_mean": 5.0}, {"r²SCAN_wavenumber_cm⁻¹": 774, "degeneracy": 1, "lies": "33% above the host's phonon bands", "motion": "It's mostly a motion of other atoms, with under a tenth of its kinetic energy on Si#1.", "shares_of_its_kinetic_energy": {"O#4": 0.31, "O#5": 0.29, "O#3": 0.25, "O#2": 0.11, "Si#1": 0.04}, "moves_for_a_longest_of_1": {"Si#1": "0.02 0.23 -0.13", "O#2": "-0.07 0.54 -0.21", "O#3": "0.72 -0.44 -0.29", "O#4": "-0.01 -0.02 1.00", "O#5": "-0.75 -0.53 -0.27"}, "changes_of_bonds_with_those_moves": {"Si#1–O#2": 0.33, "Si#1–O#3": 0.94, "Si#1–O#4": 1.13, "Si#1–O#5": 1.05}, "isotopes_in_r²SCAN": [{"change": "³⁰Si in place of ²⁸Si at Si#1", "wavenumber_cm⁻¹": 773, "shift_cm⁻¹": -1.1}]}, {"r²SCAN_wavenumber_cm⁻¹": 335, "degeneracy": 1, "lies": "in the gap between the host's phonon bands, from 269 to 379 cm⁻¹", "motion": "It's mostly a motion of other atoms, with under a tenth of its kinetic energy on Si#1.", "shares_of_its_kinetic_energy": {"O#3": 0.26, "O#4": 0.24, "O#2": 0.19, "O#8": 0.07, "Zn#7": 0.02, "Si#1": 0.02}, "moves_for_a_longest_of_1": {"Si#1": "-0.13 0.09 0.14", "O#2": "-0.48 0.26 0.65", "O#3": "0.06 0.87 -0.48", "O#4": "0.15 -0.94 0.14", "O#5": "-0.03 0.08 -0.09", "Zn#7": "0.11 -0.07 -0.05", "O#8": "0.45 -0.16 -0.21"}, "isotopes_in_r²SCAN": [{"change": "³⁰Si in place of ²⁸Si at Si#1", "wavenumber_cm⁻¹": 335, "shift_cm⁻¹": -0.2}]}, {"r²SCAN_wavenumber_cm⁻¹": 291, "degeneracy": 1, "lies": "in the gap between the host's phonon bands, from 269 to 379 cm⁻¹", "motion": "It's mostly a motion of other atoms, with under a tenth of its kinetic energy on Si#1.", "shares_of_its_kinetic_energy": {"O#2": 0.26, "O#3": 0.21, "O#4": 0.18, "Si#1": 0.07, "Zn#7": 0.06, "O#5": 0.05}, "moves_for_a_longest_of_1": {"Si#1": "-0.01 -0.39 -0.02", "O#2": "0.85 -0.09 0.51", "O#3": "-0.29 -0.86 -0.12", "O#4": "-0.11 -0.82 0.00", "O#5": "-0.25 0.15 -0.33", "Zn#7": "-0.18 0.16 0.02", "O#8": "0.02 -0.07 -0.02"}, "isotopes_in_r²SCAN": [{"change": "³⁰Si in place of ²⁸Si at Si#1", "wavenumber_cm⁻¹": 290, "shift_cm⁻¹": -0.7}]}], "light_atoms_in_r²SCAN": [{"atom": "Si#1", "neighbours_Å": {"O#2": 1.629, "O#3": 1.665, "O#4": 1.67, "O#5": 1.671}, "principal_axes": [{"axis": "0.24 -0.90 0.35", "force_constant_eV/Å²": 44.3, "own_wavenumber_cm⁻¹": 656, "quartiles_cm⁻¹": [270, 520, 900]}, {"axis": "0.81 -0.02 -0.59", "force_constant_eV/Å²": 37.9, "own_wavenumber_cm⁻¹": 607, "quartiles_cm⁻¹": [270, 520, 820]}, {"axis": "0.54 0.43 0.73", "force_constant_eV/Å²": 36.6, "own_wavenumber_cm⁻¹": 596, "quartiles_cm⁻¹": [260, 500, 810]}]}], "bonds_by_method_Å": {"mean from Si#1 to O#2, O#3, O#4 and O#5": {"r²SCAN": 1.659, "HSE06": 1.654, "PBEsol": 1.671, "RPBE": 1.665}}, "host_crystal": {"primitive_cell_Å": ["3.2354 0.0000 0.0000", "-1.6177 2.8020 0.0000", "0.0000 0.0000 5.2115"], "supercell_matrices": {"72 sites": [[-1, -3, -1], [1, 3, -1], [3, 0, -1]]}}, "run_times": ["r²SCAN relaxation, force constants and local modes, in VASP, in the small cell (72 atoms): 16,621 s on 16 vCPUs (Intel Xeon).", "HSE06 relaxation and displacements, in VASP, in the small cell (72 atoms): 4,485 s on 32 vCPUs (AMD EPYC).", "PBEsol relaxation and displacements, in VASP, in the small cell (72 atoms): 872 s on 16 vCPUs (AMD EPYC).", "RPBE relaxation and displacements, in VASP, in the small cell (72 atoms): 1,778 s on 16 vCPUs (AMD EPYC).", "r²SCAN single point at another spin, in VASP, in the small cell (72 atoms): 393 s on 16 vCPUs (AMD EPYC)."]}